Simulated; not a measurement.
{"formula": "TaRu2P", "space_group": "Pnma", "property": "orbital make-up of the electronic states", "method": {"name": "r²SCAN, with Löwdin's projections of the states", "program": "our DFT code", "known_error": "In our tests on 61 crystals, our DFT code and VASP agreed within 0.05 eV on a centre and 1 point on a share nine times in ten, but another choice of orbitals often changes a share by 10 to 60% of itself, and typically moves a centre by 0.1 eV, or by 0.3 for an early metal's d and 0.7 for a metal's p."}, "notes": ["Our DFT code projects the states on free atoms' orbitals, made orthogonal by Löwdin's method, and our own script averages over energy, so counts and shares are approximate.", "A shell's centre is the mean energy of the middle 80% of its filled states, over all its element's atoms, and its marks are the means around their 10% and 90% points. Its count includes its share of the bonds, so a formally empty shell has one too.", "Energies are from the Fermi level, and states are counted down to −12 eV, or −17 for Ta 5d and P 3p. A shell may have gaps between its marks, so its centre is a mean and needn't be a level. Weight in a distant band can pull a mark far out, and the centre too.", "Densities of states are of both spins, and are converged to about 5%, except beside narrow peaks and in dips. Those at the Fermi level are averaged over about 0.1 eV, so beside a steep edge they take in its tail.", "The rest of the states lies in shells that aren't named, such as most elements' outer s, or in no orbital, as between the atoms. Most metals' empty p shells aren't projected on, so their neighbours' counts and shares take in part of that weight.", "These states are calculated without spin–orbit coupling, which would split Ta 5d."], "structure": {"cell": {"a": 6.17, "b": 3.906, "c": 9.306}, "sites": [["Ta", "4c", 0.2441, 0.25, 0.1762], ["Ru", "4c", 0.3404, 0.25, 0.4787], ["Ru", "4c", 0.4519, 0.25, 0.9028], ["P", "4c", 0.0751, 0.25, 0.8326]], "relaxed_in": "r²SCAN", "starting_structure": "a guess, made by putting other elements into another crystal's structure, and relaxing or resizing it with learned potentials"}, "values": {"filled_shells": {"Ta 5d": {"electrons_per_atom": 4.0, "centre_eV": -2.93, "lower_mark_eV": -7.1, "upper_mark_eV": -0.6}, "Ru 4d": {"electrons_per_atom": 7.2, "centre_eV": -3.15, "lower_mark_eV": -5.9, "upper_mark_eV": -1.0}, "P 3p": {"electrons_per_atom": 3.4, "centre_eV": -5.73, "lower_mark_eV": -7.6, "upper_mark_eV": -2.1}}, "states_at_the_fermi_level_per_eV_per_atom": 0.3, "mean_states_per_eV_per_atom_in_ranges_from_the_fermi_level": {"−1.5 to 0 eV": 0.73, "−0.3 to 0 eV": 0.4, "0 to 0.3 eV": 0.29, "0 to 1.5 eV": 0.52}, "shares_at_the_fermi_level_percent": {"Ru 4d": 58, "Ta 5d": 29, "P 3p": 5, "the rest": 8}, "states_at_the_fermi_level_per_eV_per_atom_of_its_element": {"Ta 5d": 0.35, "Ru 4d": 0.35, "P 3p": 0.056}}, "ground_state": {"method": "r²SCAN", "program": "our DFT code", "energy_above_hull_meV_per_atom": 0, "magnetic_order": "none"}, "notes_on_the_results": {"notes": ["Within 1.5 eV of the Fermi level the density of states, per eV and atom and averaged over about 0.1 eV, is highest (1.11) at −1.45 eV. Within 1.5 eV of the Fermi level it is lowest (0.29) at +0.10 eV."]}, "run_times": {"this_property": ["Our DFT code, r²SCAN single point with density of states (16 atoms, 216 k-points, 1,309-point k-mesh for the density of states): 39 s on 16 vCPUs (AMD EPYC)."]}}